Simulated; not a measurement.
{"material": "P-4m2 Si₃Ge(110) [diamond structure (100)] on I-42m Cu₂HgGeS₄(001)", "family": "junctions of semiconductors and insulators", "design": {"substrate": "Cu2HgGeS4", "film": "Si3Ge", "fit": 1}, "method": "One abrupt interface between two stoichiometric slabs in vacuum, at 0 K, with the film strained to the substrate. Indices are on the axes of each space group's standard setting. Each crystal was relaxed beforehand in r²SCAN+rVV10 in VASP. The learned potential PET-MAD ranked its faces and endings, and with D3 chose the arrangement, and but for magnetic metals and some other magnets set the film's thinning and inner displacements and each slab's far face, which DFT holds as they are. r²SCAN+rVV10 in our DFT code (PAW, 480 eV, dipole correction) relaxed up to 6 Å on each side of the interface, and the same atoms of each slab alone, for up to three pairs of endings. The values are those of the pair with the highest work of separation less the cost of its two cuts, which is the potential's less what the bare slabs gain in DFT. Band edges are those of the unstrained bulk crystals in HSE06, plus any spin–orbit shift from r²SCAN in VASP, lined up by the atoms' potentials in each slab's middle, and followed to the interface along any field there.", "check_against_measurements": {"summary": "The valence offsets were compared with published measurements on 103 pairs, whatever face was measured, and the conduction offsets on 40, many of them derived from measured gaps. They were 0.91 and 0.93 eV off (root mean square). Half of the valence offsets were within 0.38 eV, but 19 missed by over 1 eV, and the worst by 3.9 eV. Sorted afterwards, those with a face that is said to be made neutral by a partly filled plane, or with a warning of a field, did no better than predicting no change, and those with a gap of over 6 eV were about 1.2 eV off. The work and the dipole are unchecked. About a fifth of the library was added after this comparison: most of its magnets, ordered alloys and semimetals, every crystal of over 24 atoms, and those with Pr, Nd or a noble gas.", "properties": {"valence offset": {"bar": "missed, with a mean error in a change of 0.92 eV, against a bar of 0.35 and 1.76 for predicting no change", "least_change_taken_as_resolved": "0.95 eV"}, "conduction offset": {"bar": "missed, with a mean error in a change of 0.70 eV, against a bar of 0.35 and 1.42 for predicting no change", "least_change_taken_as_resolved": "0.95 eV"}}}, "warnings": ["Spin–orbit coupling may close or invert Cu₂HgGeS₄'s gap, which these edges don't allow for, so they may be out by a few tenths of an eV.", "Under this face, Si₃Ge's ordered cell has planes with unlike shares of Si and Ge, where a random alloy's are alike. So its bare levels and the values belong to this ordering and ending, and needn't be the alloy's.", "Si₃Ge is a small ordered cell, which stands for a crystal whose mixed atoms are usually disordered. Its gap and band edges may differ from a random one's by a few tenths of an eV.", "Nothing tests how far the two crystals would react in time, or whether this interface could be grown. Other faces, endings or oxygen contents can give very different values."], "caution": "Some of these results are doubtful; see the notes after them.", "substrate": {"formula": "Cu2HgGeS4", "space_group": "I-42m", "lattice_lengths_A": [5.491, 5.491, 10.44], "face": "(001)", "cells_in_the_ending": 1, "outer_planes_before_relaxing": "Cu, S₂ at 1.2 Å, HgGe at 2.6 Å (the cut goes through a plane of Cu₂, and leaves it partly filled, with Cu)", "on_the_relaxed_bare_face": "each element's outermost atom lies at a depth of 0.0 Å for Cu, 0.1 Å for S, 1.5 Å for Hg and 1.6 Å for Ge", "hse06_gap_eV": 1.08, "r2scan_rvv10_gap_without_spin_orbit_coupling_eV": 0.31, "spin_orbit_coupling_included": true, "bare_ionisation_energy_eV": 5.49, "bare_electron_affinity_eV": 4.41}, "film": {"formula": "Si3Ge", "space_group": "P-4m2", "lattice_lengths_A": [3.868, 3.868, 5.496], "face": "(110)", "cells_in_the_ending": 1, "outer_planes_before_relaxing": "Si, SiGe at 1.4 Å, Si₂ at 2.7 Å (the cut goes through a plane of Si₂, and leaves it partly filled, with Si)", "on_the_relaxed_bare_face": "each element's outermost atom lies at a depth of 0.0 Å for Si and 1.4 Å for Ge", "note": "The lattice lengths are the unstrained crystal's, and the bare levels the strained film's.", "hse06_gap_eV": 0.82, "r2scan_rvv10_gap_without_spin_orbit_coupling_eV": 0.47, "spin_orbit_coupling_included": true, "bare_ionisation_energy_eV": 4.98, "bare_electron_affinity_eV": 4.15}, "fit": "1 cell of Si₃Ge(110) on 1 of Cu₂HgGeS₄(001), with [001] along [100], in 30.2 Å² and 80 atoms; the film is strained by +0.4% and −0.1% in the plane and −0.1% along its normal", "values": {"valence_offset_eV": 0.52, "conduction_offset_eV": 0.27, "work_of_separation_J_per_m2": 1.57, "shortest_distance_across_A": 2.15, "interface_dipole_eV": 0.01, "alignment": "staggered (type II), with the lower conduction edge in Cu₂HgGeS₄ and the higher valence edge in Si₃Ge"}, "standard_errors": {}, "definitions": {"valence_offset_eV": "The film's valence edge less the substrate's.", "conduction_offset_eV": "The film's conduction edge less the substrate's.", "work_of_separation_J_per_m2": "The energy to part the interface into two relaxed slabs, with the film still strained.", "shortest_distance_across_A": "The shortest distance between an atom of the substrate and one of the film.", "interface_dipole_eV": "How far joining raises the film's levels against the substrate's, from where a common vacuum level puts them."}, "search": ["the learned potential PET-MAD, with D3's dispersion, relaxed 32 placings, and has a work of separation of 1.58 J/m² for this one", "Cu₂HgGeS₄ ends, before relaxing and in one cell of its face, in Cu, S₂ at 1.2 Å, HgGe at 2.6 Å (the cut goes through a plane of Cu₂, and leaves it partly filled, with Cu)", "Si₃Ge ends, before relaxing and in one cell of its face, in Si, SiGe at 1.4 Å, Si₂ at 2.7 Å (the cut goes through a plane of Si₂, and leaves it partly filled, with Si)", "Si₃Ge's indices are on its ordered cell's axes, and its (110) is the (100) face of its parent diamond structure", "the far face of Si₃Ge, away from the interface, is capped with hydrogen, which the count of atoms includes"], "other_endings": [], "bonding": "shortest distance across 2.15 Å (Si–S, the film's atom first); contacts within 1.17 times their covalent radii and 0.7 Å of both atoms' shortest: Si–S 6.6 per nm² at 2.15–2.24 Å, Si–Cu 3.3 per nm² at 2.32 Å, Ge–Cu 3.3 per nm² at 2.40 Å", "structure": {"cell_A": [[5.491, 0.0, 0.0], [0.0, 5.491, 0.0], [0.0, 0.0, 64.0]], "symbols": "Cu S S Hg Ge S S Cu Cu S S Hg Ge S S Cu Cu S S Hg Ge S S Cu Cu S S Hg Ge S S Cu Cu S S Hg Ge S S Cu Si Ge Si Si Si Ge Si Si Si Ge Si Si Si Ge Si Si Si Ge Si Si Si Ge Si Si Si Ge Si Si Si Ge Si Si Si Ge Si Si H H H H", "substrate_atoms": 40, "positions_from_the_learned_potential_A": [[0.0, 2.76, 6.61], [3.84, 1.44, 6.74], [1.67, 4.07, 6.74], [5.49, 5.49, 8.07], [2.75, 2.75, 8.2], [1.49, 1.5, 9.6], [4.0, 3.99, 9.6], [2.75, 5.49, 10.77], [0.0, 2.74, 10.78], [1.24, 4.26, 11.97], [4.26, 1.24, 11.97], [2.75, 2.75, 13.39], [0.0, 0.0, 13.39], [4.26, 4.26, 14.8], [1.24, 1.24, 14.8], [0.0, 2.75, 16.0], [2.75, 0.0, 16.0], [3.98, 1.51, 17.19], [1.51, 3.98, 17.19], [0.0, 0.0, 18.61], [2.75, 2.75, 18.61], [1.51, 1.51, 20.02], [3.98, 3.98, 20.02], [2.75, 0.0, 21.22], [0.0, 2.75, 21.22], [1.24, 4.26, 22.41], [4.26, 1.24, 22.41], [2.75, 2.75, 23.83], [0.0, 0.0, 23.83], [4.26, 4.26, 25.24], [1.24, 1.24, 25.24], [5.47, 2.73, 26.48], [2.7, 5.41, 26.42], [3.9, 1.47, 27.54], [1.44, 4.0, 27.72], [0.18, 0.31, 28.95], [3.05, 3.02, 29.12], [1.38, 2.0, 30.63], [3.88, 4.98, 30.79], [5.48, 3.57, 31.78], [5.42, 0.71, 56.49], [4.11, 2.09, 55.13], [1.25, 4.95, 55.08], [5.44, 3.52, 53.76], [2.64, 0.81, 53.76], [4.03, 4.91, 52.4], [1.3, 2.17, 52.39], [5.44, 0.8, 51.03], [2.63, 3.54, 51.03], [4.04, 2.17, 49.65], [1.29, 4.92, 49.68], [5.44, 3.56, 48.3], [2.63, 0.78, 48.3], [4.04, 4.92, 46.92], [1.29, 2.17, 46.94], [5.44, 0.82, 45.56], [2.63, 3.53, 45.57], [4.04, 2.17, 44.18], [1.29, 4.92, 44.21], [5.44, 3.56, 42.83], [2.63, 0.78, 42.83], [4.04, 4.92, 41.45], [1.29, 2.17, 41.48], [5.44, 0.82, 40.1], [2.63, 3.53, 40.1], [4.04, 2.17, 38.72], [1.29, 4.92, 38.75], [5.45, 3.56, 37.36], [2.62, 0.8, 37.36], [4.03, 4.92, 36.0], [1.29, 2.18, 36.0], [5.43, 0.81, 34.62], [2.64, 3.55, 34.61], [4.13, 2.27, 33.24], [1.22, 4.86, 33.26], [2.66, 0.78, 32.02], [4.55, 5.34, 57.34], [0.77, 1.56, 57.39], [3.31, 2.95, 56.11], [2.1, 4.15, 55.99]], "relaxed_positions_A": [[0.0, 2.76, 6.61], [3.84, 1.44, 6.74], [1.67, 4.07, 6.74], [5.49, 5.49, 8.07], [2.75, 2.75, 8.2], [1.49, 1.5, 9.6], [4.0, 3.99, 9.6], [2.75, 5.49, 10.77], [0.0, 2.74, 10.78], [1.24, 4.26, 11.97], [4.26, 1.24, 11.97], [2.75, 2.75, 13.39], [0.0, 0.0, 13.39], [4.26, 4.26, 14.8], [1.24, 1.24, 14.8], [0.0, 2.75, 16.0], [2.75, 0.0, 16.0], [3.98, 1.51, 17.19], [1.51, 3.98, 17.19], [0.0, 0.0, 18.61], [2.75, 2.75, 18.61], [1.51, 1.51, 20.02], [3.98, 3.98, 20.02], [2.75, 0.0, 21.22], [0.0, 2.75, 21.22], [1.24, 4.26, 22.41], [4.26, 1.24, 22.41], [2.75, 2.75, 23.83], [0.0, 0.0, 23.83], [4.26, 4.26, 25.24], [1.24, 1.24, 25.24], [5.44, 2.7, 26.47], [2.67, 5.38, 26.42], [3.9, 1.43, 27.54], [1.41, 3.99, 27.71], [0.15, 0.25, 29.02], [3.04, 3.01, 29.07], [1.37, 1.99, 30.65], [3.87, 4.93, 30.85], [5.55, 3.56, 31.84], [5.46, 0.76, 56.55], [4.15, 2.14, 55.19], [1.29, 5.0, 55.14], [5.47, 3.57, 53.82], [2.68, 0.86, 53.82], [4.07, 4.96, 52.46], [1.34, 2.22, 52.44], [5.48, 0.85, 51.09], [2.67, 3.59, 51.08], [4.07, 2.22, 49.71], [1.33, 4.97, 49.74], [5.48, 3.61, 48.35], [2.67, 0.83, 48.36], [4.07, 4.97, 46.98], [1.33, 2.22, 47.0], [5.48, 0.87, 45.62], [2.67, 3.58, 45.62], [4.07, 2.22, 44.24], [1.33, 4.97, 44.27], [5.48, 3.61, 42.89], [2.67, 0.83, 42.89], [4.07, 4.97, 41.51], [1.33, 2.22, 41.54], [5.48, 0.87, 40.16], [2.67, 3.58, 40.16], [4.07, 2.22, 38.78], [1.33, 4.97, 38.81], [5.48, 3.6, 37.42], [2.67, 0.84, 37.42], [4.07, 4.97, 36.06], [1.33, 2.22, 36.05], [5.47, 0.85, 34.67], [2.68, 3.6, 34.68], [4.13, 2.29, 33.3], [1.25, 4.89, 33.33], [2.68, 0.8, 32.02], [4.59, 5.39, 57.39], [0.8, 1.61, 57.45], [3.34, 3.0, 56.17], [2.14, 4.2, 56.05]], "largest_force_eV_per_A": 0.015}, "notes_on_the_results": {"known_limit": "Our DFT code often warns that a k-mesh, which is shifted off Γ, lacks the crystal's symmetry. For 107 bulk crystals with that warning, the HSE06 gaps were within 0.1 eV of VASP's. Its effect on the slabs is untested. ", "warnings": ["Cu₂HgGeS₄'s bare levels, and so the dipole, are those of its partly filled plane, and may be far from a real surface's. So may the line-up, where the crystals hardly bond.", "Si₃Ge's bare levels, and so the dipole, are those of its partly filled plane, and may be far from a real surface's. So may the line-up, where the crystals hardly bond.", "The joined cell has next to no gap in r²SCAN, so the offsets depend on how the states there are filled."]}, "run_times": ["structure search with the learned potential PET-MAD and D3 (80 atoms): 190 s on 16 vCPUs (AMD EPYC).", "r²SCAN+rVV10 potentials and edges of a bulk crystal in our DFT code, 2 runs (4 to 8 atoms): 4 to 6 s each on 16 vCPUs (AMD EPYC).", "HSE06 band edges of a bulk crystal in our DFT code, 2 runs (4 to 8 atoms): 7 to 14 s each on 16 vCPUs (AMD EPYC).", "r²SCAN+rVV10 relaxation of a slab in our DFT code, 3 runs (40 to 80 atoms): 66 to 307 s each on 16 vCPUs (AMD EPYC).", "r²SCAN+rVV10 single point of a slab in our DFT code, 3 runs (40 to 80 atoms): 21 to 75 s each on 16 vCPUs (AMD EPYC)."]}